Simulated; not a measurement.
{"formula": "InCr5Se8", "space_group": "Cm", "property": "effective masses", "method": {"name": "r²SCAN without spin–orbit coupling or phonons, as the bare bands' conductivity masses, averaged over each edge's carriers at 300 K", "program": "The DFT code and BoltzTraP2 26.3.1", "known_error": "We have no test on magnets, whose masses depend strongly on the functional."}, "notes": ["A carrier's mass is the harmonic mean over directions.", "The distance to the next band is the least at one k-point, among the states within 0.1 eV of the edge.", "A density-of-states mass is that of one band with both spins which would hold as many carriers.", "Spin–orbit coupling on its heavy atoms can change the masses markedly.", "The moments are held in their order, which a real crystal may have lost at 300 K. Another order, even of nearly the same energy, can halve or double a heavy mass.", "Coordinates of k are in the reciprocal axes of the conventional cell.", "The remaining notes are on the crystal's structure and ground state.", "r²SCAN can choose the wrong magnetic order, or give one to a crystal that really has none."], "caution": "Some of these results are doubtful; see the notes after them.", "values": {"electron_mass_mₑ": 1.4, "electron_masses_by_direction_mₑ": {"along b": 0.98, "at 19° from the normal to the bc plane": 1.3, "at 19° from c": 2.9}, "electron_density_of_states_mass_mₑ": 1.5, "effective_density_of_conduction_states_at_300_K_per_cm3": 4.5e+19, "conduction_bottom_at": "near k = (0.99, 0.46, −0.5)", "distance_to_the_next_conduction_band_of_its_spin_eV": 0.04, "distance_to_the_conduction_bottom_of_the_other_spin_eV": 0.69, "hole_mass_mₑ": 1.5, "hole_masses_by_direction_mₑ": {"at 16° from [10−1]": 0.72, "along b": 2.3, "at 24° from [101]": 5.9}, "hole_density_of_states_mass_mₑ": 2.0, "effective_density_of_valence_states_at_300_K_per_cm3": 7e+19, "valence_top_at": "zone-boundary point k = (1, 0, −0.5)", "distance_to_the_next_valence_band_of_its_spin_eV": 0.08, "distance_to_the_valence_top_of_the_other_spin_eV": 0.28}, "structure": {"cell": {"a": 19.065, "b": 3.656, "c": 9.079, "beta": 105.31}, "sites": [["In", "2a", 0, 0, 0], ["Cr", "2a", 0.1276, 0, 0.4666], ["Cr", "2a", 0.1737, 0, 0.8247], ["Cr", "2a", 0.4682, 0, 0.4909], ["Cr", "2a", 0.7649, 0, 0.1588], ["Cr", "2a", 0.8127, 0, 0.5198], ["Se", "2a", 0.045, 0, 0.6417], ["Se", "2a", 0.2318, 0, 0.3382], ["Se", "2a", 0.2973, 0, 0.0021], ["Se", "2a", 0.3867, 0, 0.6706], ["Se", "2a", 0.5531, 0, 0.314], ["Se", "2a", 0.6394, 0, 0.9819], ["Se", "2a", 0.7078, 0, 0.6492], ["Se", "2a", 0.8924, 0, 0.3397]], "relaxed_in": "r²SCAN", "starting_structure": "a guess, made by putting other elements into another crystal's structure, and relaxing or resizing it with learned potentials"}, "ground_state": {"method": "r²SCAN", "program": "dft", "energy_above_hull_meV_per_atom": 15, "magnetic_order": "ferromagnetic"}, "notes_on_the_results": {"notes": ["HSE06 puts the valence top at Γ, so the holes' masses may differ from these.", "The gap of these bands, 0.43 eV, is well under HSE06's, 0.90, but HSE06 can overstate the gaps of such compounds, so either may be the nearer.", "The real crystal may be a metal, without these band edges.", "The remaining notes are on the crystal's structure and ground state.", "The gap depends on the magnetic order: on the k-points of the final runs in r²SCAN, an order with opposed spins at +3.2 meV per Cr has a gap about 0.4 eV wider than the given order's.", "Without a U, the gap in r²SCAN of a compound with moments on an open d shell can be several times too narrow."]}, "run_times": {"this_property": ["r²SCAN single point with band energies, 7 runs (14 atoms, 160 k-points, spin-polarised): from 38 s (bands at 1 k-point) to 2.2 min (bands at 320 k-points) on 16 vCPUs (AMD EPYC), summing to 10 min.", "BoltzTraP2, band interpolation and Boltzmann transport (14 atoms, 9 bands, 600 irreducible k-points): 26 s on 4 vCPUs (Intel Xeon).", "Together these used 2.8 vCPU-hours."]}}